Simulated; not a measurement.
{"material": "Imma Zn₂SnO₄(001) [spinel (100)] on I4/mmm Bi₂O₂Se(101)", "family": "junctions of semiconductors and insulators", "design": {"substrate": "Bi2O2Se", "film": "Zn2SnO4", "fit": 1}, "method": "One abrupt interface between two stoichiometric slabs in vacuum, at 0 K, with the film strained to the substrate. Indices are on the axes of each space group's standard setting. Each crystal was relaxed beforehand in r²SCAN+rVV10 in VASP. The learned potential PET-MAD ranked its faces and endings, and with D3 chose the arrangement, and but for magnetic metals and some other magnets set the film's thinning and inner displacements and each slab's far face, which DFT holds as they are. r²SCAN+rVV10 in our DFT code (PAW, 480 eV, dipole correction) relaxed up to 6 Å on each side of the interface, and the same atoms of each slab alone, for up to three pairs of endings. The values are those of the pair with the highest work of separation less the cost of its two cuts, which is the potential's less what the bare slabs gain in DFT. Band edges are those of the unstrained bulk crystals in HSE06, plus any spin–orbit shift, lined up by the atoms' potentials in each slab's middle, and followed to the interface along any field there. The spin–orbit shifts of Bi₂O₂Se are HSE06's own, on that build. They're how far the whole zone's edges move, against the mean potential, when the coupling is turned on. The spin–orbit shifts of Zn₂SnO₄ are from r²SCAN in VASP.", "check_against_measurements": {"summary": "The valence offsets were compared with published measurements on 103 pairs, whatever face was measured, and the conduction offsets on 40, many of them derived from measured gaps. They were 0.91 and 0.93 eV off (root mean square). Half of the valence offsets were within 0.38 eV, but 19 missed by over 1 eV, and the worst by 3.9 eV. Sorted afterwards, those with a face that is said to be made neutral by a partly filled plane, or with a warning of a field, did no better than predicting no change, and those with a gap of over 6 eV were about 1.2 eV off. The work and the dipole are unchecked. About a fifth of the library was added after this comparison: most of its magnets, ordered alloys and semimetals, every crystal of over 24 atoms, and those with Pr, Nd or a noble gas.", "properties": {"valence offset": {"bar": "missed, with a mean error in a change of 0.92 eV, against a bar of 0.35 and 1.76 for predicting no change", "least_change_taken_as_resolved": "0.95 eV"}, "conduction offset": {"bar": "missed, with a mean error in a change of 0.70 eV, against a bar of 0.35 and 1.42 for predicting no change", "least_change_taken_as_resolved": "0.95 eV"}}}, "known_limit": "Our DFT code often warns that a k-mesh, which is shifted off Γ, lacks the crystal's symmetry. For 107 bulk crystals with that warning, the HSE06 gaps were within 0.1 eV of VASP's. Its effect on the slabs is untested.", "warnings": ["Zn₂SnO₄ is a small ordered cell, which stands for a crystal whose mixed atoms are usually disordered. Its gap and band edges may differ from a random one's by a few tenths of an eV.", "Nothing tests how far the two crystals would react in time, or whether this interface could be grown. Other faces, endings or oxygen contents can give very different values."], "caution": "Some of these results are doubtful; see the notes after them.", "substrate": {"formula": "Bi2O2Se", "space_group": "I4/mmm", "lattice_lengths_A": [3.884, 3.884, 12.224], "face": "(101)", "cells_in_the_ending": 1, "outer_planes_before_relaxing": "Bi, O at 0.4 Å, Se at 1.3 Å, O at 2.2 Å", "on_the_relaxed_bare_face": "each element's outermost atom lies at a depth of 0.0 Å for Bi, 0.2 Å for O and 1.1 Å for Se", "hse06_gap_eV": 0.86, "r2scan_rvv10_gap_without_spin_orbit_coupling_eV": 0.85, "spin_orbit_coupling_included": true, "bare_ionisation_energy_eV": 4.83, "bare_electron_affinity_eV": 3.97}, "film": {"formula": "Zn2SnO4", "space_group": "Imma", "lattice_lengths_A": [5.984, 6.236, 8.66], "face": "(001)", "cells_in_the_ending": 1, "outer_planes_before_relaxing": "Zn, Zn₂O₄ at 0.9 Å, Zn at 1.9 Å", "on_the_relaxed_bare_face": "each element's outermost atom lies at a depth of 0.0 Å for O, 0.3 Å for Zn and 2.9 Å for Sn", "note": "The lattice lengths are the unstrained crystal's, and the bare levels the strained film's.", "hse06_gap_eV": 2.82, "r2scan_rvv10_gap_without_spin_orbit_coupling_eV": 1.53, "spin_orbit_coupling_included": true, "bare_ionisation_energy_eV": 6.38, "bare_electron_affinity_eV": 3.57}, "fit": "2 cells of Zn₂SnO₄(001) on 3 of Bi₂O₂Se(101), with [1-10] along [1-3-1], in 74.7 Å² and 258 atoms; the film is strained by +2.8% and −2.6% in the plane and −0.1% along its normal", "values": {"valence_offset_eV": -1.21, "conduction_offset_eV": 0.75, "work_of_separation_J_per_m2": 0.89, "shortest_distance_across_A": 1.89, "interface_dipole_eV": 0.35, "alignment": "straddling (type I), with the lower conduction edge in Bi₂O₂Se and the higher valence edge in Bi₂O₂Se"}, "standard_errors": {}, "definitions": {"valence_offset_eV": "The film's valence edge less the substrate's.", "conduction_offset_eV": "The film's conduction edge less the substrate's.", "work_of_separation_J_per_m2": "The energy to part the interface into two relaxed slabs, with the film still strained.", "shortest_distance_across_A": "The shortest distance between an atom of the substrate and one of the film.", "interface_dipole_eV": "How far joining raises the film's levels against the substrate's, from where a common vacuum level puts them."}, "search": ["the learned potential PET-MAD, with D3's dispersion, relaxed 32 placings of 2 pairs of endings, and has a work of separation of 0.87 J/m² for this one", "Bi₂O₂Se ends, before relaxing and in one cell of its face, in Bi, O at 0.4 Å, Se at 1.3 Å, O at 2.2 Å", "Zn₂SnO₄ ends, before relaxing and in one cell of its face, in Zn, Zn₂O₄ at 0.9 Å, Zn at 1.9 Å", "Zn₂SnO₄'s indices are on its ordered cell's axes, and its (001) is the (100) face of its parent spinel"], "other_endings": ["in the same DFT with Zn₂SnO₄ ending in Sn₂O₄, Zn at 1.2 Å, Zn₂O₄ at 2.2 Å, which ranks 0.04 J/m² behind: valence offset −0.92 eV, conduction offset +1.04 eV, dipole +0.96 eV and work of separation 0.87 J/m², with a bare ionisation energy of 6.71 eV for Zn₂SnO₄ and Sn–O nearest across (its joined cell's furthest atom, of Bi, moved 0.78 Å; less sure, for states deep in a bare slab's gap)"], "bonding": "shortest distance across 1.89 Å (Zn–O, the film's atom first); contacts within 1.17 times their covalent radii and 0.7 Å of both atoms' shortest: Zn–O 2.7 per nm² at 1.89–1.95 Å, O–Bi 4.0 per nm² at 2.26–2.48 Å, Zn–Se 1.3 per nm² at 2.53 Å", "structure": {"cell_A": [[-5.827, -6.413, 0.0], [5.827, -6.413, 0.0], [0.0, 0.0, 60.48]], "symbols": "Bi O Se O Bi Bi O Se O Bi Bi O Se O Bi Bi O Se O Bi Bi O Se O Bi Bi O Se O Bi Bi O Se O Bi Bi O Se O Bi Bi O Se O Bi Bi O Se O Bi Bi O Se O Bi Bi O Se O Bi Bi O Se O Bi Bi O Se O Bi Bi O Se O Bi Bi O Se O Bi Bi O Se O Bi Bi O Se O Bi O O Sn Sn O O Zn O O Zn Zn O O Zn O O Sn Sn O O Zn O O Zn Zn O O Zn O O Sn Sn O O Zn O O Zn Zn O O Zn O O Sn Sn O O Zn O O Zn Zn O O Zn O O Sn Sn O O Zn O O Zn Zn O O Zn O O Sn Sn O O Zn O O Zn Zn O O Zn O O Sn Sn O O Zn O O Zn Zn O O Zn O O Sn Sn O O Zn O O Zn Zn O O Zn O O Sn Sn O O Zn O O Zn Zn O O Zn O O Sn Sn O O Zn O O Zn Zn O O Zn O O Sn Sn O O Zn O O Zn Zn O O Zn O O Sn Sn O O Zn O O Zn Zn O O Zn", "substrate_atoms": 90, "positions_from_the_learned_potential_A": [[-1.96, -5.06, 6.8], [-0.0, -3.82, 6.98], [3.89, -6.99, 7.9], [-1.94, -4.18, 8.78], [-0.0, -2.99, 8.99], [-1.94, -5.95, 10.38], [0.0, -4.66, 10.66], [3.88, -8.12, 11.58], [-1.94, -5.21, 12.51], [-0.0, -4.01, 12.89], [-0.0, -0.59, 13.98], [-0.0, -5.8, 14.36], [-1.94, -2.88, 15.28], [-1.94, -6.38, 16.21], [-0.0, -5.18, 16.59], [-0.0, -1.76, 17.68], [3.88, -6.97, 18.06], [-1.94, -4.06, 18.99], [-0.0, -1.15, 19.91], [-0.0, -6.36, 20.29], [-0.0, -2.94, 21.38], [3.88, -8.15, 21.76], [-1.92, -5.19, 22.69], [-0.0, -2.23, 23.54], [3.89, -7.42, 23.92], [-0.01, -4.02, 25.08], [-1.88, -2.8, 25.38], [-1.75, -6.07, 26.66], [0.03, -3.23, 27.33], [3.94, -8.32, 27.53], [1.93, -5.06, 6.8], [-1.94, -10.23, 6.98], [-3.88, -6.99, 7.9], [1.94, -4.18, 8.78], [-1.94, -9.4, 8.99], [1.94, -5.95, 10.38], [3.88, -4.66, 10.66], [-3.88, -8.12, 11.58], [1.94, -5.21, 12.51], [-1.94, -10.42, 12.89], [-1.94, -7.0, 13.98], [3.88, -5.8, 14.36], [1.94, -2.88, 15.28], [1.94, -6.38, 16.21], [3.88, -5.18, 16.59], [-1.94, -8.17, 17.68], [-3.88, -6.97, 18.06], [1.94, -4.06, 18.99], [-1.94, -7.56, 19.91], [3.88, -6.36, 20.29], [-1.94, -9.35, 21.38], [-3.88, -8.15, 21.76], [1.94, -5.23, 22.68], [-1.93, -8.68, 23.62], [-3.91, -7.47, 23.88], [-1.96, -10.35, 25.32], [1.9, -2.78, 25.34], [1.93, -6.41, 26.5], [-2.25, -9.64, 27.39], [-4.02, -8.2, 27.48], [-0.02, -11.47, 6.8], [1.94, -10.23, 6.98], [0.01, -6.99, 7.9], [-0.0, -10.59, 8.78], [1.94, -9.4, 8.99], [-0.0, -12.37, 10.38], [-3.88, -4.66, 10.66], [-0.0, -8.12, 11.58], [-0.0, -11.62, 12.51], [1.94, -10.42, 12.89], [1.94, -7.0, 13.98], [-3.88, -5.8, 14.36], [-0.0, -9.3, 15.28], [-0.0, -12.8, 16.21], [-3.88, -5.18, 16.59], [1.94, -8.17, 17.68], [-0.0, -6.97, 18.06], [-0.0, -10.47, 18.99], [1.94, -7.56, 19.91], [-3.88, -6.36, 20.29], [1.94, -9.35, 21.38], [-0.0, -8.15, 21.76], [-0.01, -11.66, 22.62], [1.93, -8.72, 23.61], [0.02, -7.53, 23.95], [2.03, -10.46, 25.23], [-0.01, -9.28, 25.45], [5.71, -6.28, 26.34], [2.07, -9.63, 27.25], [0.37, -8.37, 27.6], [-0.09, -6.51, 53.68], [-3.29, -6.51, 53.67], [1.23, -8.11, 53.48], [1.23, -11.32, 53.48], [2.53, -9.72, 53.61], [-0.08, -3.3, 53.61], [-1.68, -6.51, 52.46], [1.22, -8.21, 51.48], [1.23, -11.22, 51.48], [2.7, -9.72, 51.47], [-0.26, -3.31, 51.48], [-1.69, -4.83, 51.35], [4.14, -8.2, 51.35], [-4.6, -6.51, 50.49], [2.78, -9.72, 49.32], [-0.33, -3.31, 49.31], [-1.68, -4.91, 49.31], [4.14, -8.12, 49.31], [-0.33, -6.51, 49.27], [-3.04, -6.51, 49.27], [1.23, -9.72, 48.05], [-1.68, -5.01, 47.28], [-1.68, -8.01, 47.28], [-0.23, -6.51, 47.15], [-3.14, -6.51, 47.15], [1.23, -1.6, 47.02], [1.23, -11.42, 47.02], [-1.68, -3.3, 46.24], [-0.14, -6.51, 44.99], [-3.23, -6.51, 44.99], [1.23, -8.11, 44.98], [1.23, -11.32, 44.99], [2.59, -9.72, 44.98], [-0.14, -3.3, 44.98], [-1.68, -6.51, 43.73], [1.23, -8.22, 42.95], [1.23, -11.22, 42.95], [2.69, -9.72, 42.82], [-0.23, -3.3, 42.82], [-1.68, -4.8, 42.7], [4.14, -8.22, 42.7], [-4.6, -6.51, 41.92], [2.78, -9.72, 40.67], [-0.32, -3.3, 40.67], [-1.68, -4.91, 40.66], [4.14, -8.11, 40.66], [-0.32, -6.51, 40.65], [-3.05, -6.51, 40.65], [1.23, -9.72, 39.41], [-1.68, -5.01, 38.63], [-1.68, -8.01, 38.63], [-0.23, -6.51, 38.5], [-3.14, -6.51, 38.5], [1.23, -1.6, 38.37], [1.23, -11.42, 38.37], [-1.68, -3.3, 37.59], [-0.14, -6.51, 36.35], [-3.23, -6.51, 36.35], [1.23, -8.11, 36.34], [1.23, -11.32, 36.34], [2.59, -9.72, 36.33], [-0.14, -3.3, 36.33], [-1.68, -6.51, 35.08], [1.23, -8.23, 34.31], [1.24, -11.21, 34.3], [2.7, -9.71, 34.17], [-0.25, -3.28, 34.18], [-1.68, -4.79, 34.04], [4.13, -8.2, 34.0], [-4.6, -6.51, 33.31], [2.8, -9.71, 31.96], [-0.33, -3.28, 31.98], [-1.67, -4.9, 32.01], [4.13, -8.1, 31.95], [-0.32, -6.55, 32.15], [-3.04, -6.51, 32.05], [1.26, -9.8, 30.68], [-1.59, -5.23, 29.99], [-1.64, -8.02, 30.02], [-0.03, -6.66, 30.2], [-3.23, -6.39, 29.95], [1.34, -1.64, 29.67], [1.2, -11.48, 29.78], [-0.4, -4.8, 28.42], [-0.09, -0.1, 53.68], [2.54, -6.51, 53.67], [1.23, -1.7, 53.48], [1.23, -4.91, 53.48], [2.53, -3.31, 53.61], [-0.08, -9.72, 53.61], [4.14, -6.51, 52.46], [1.22, -1.8, 51.48], [1.23, -4.81, 51.48], [2.7, -3.3, 51.47], [-0.26, -9.72, 51.48], [4.14, -4.83, 51.35], [-1.69, -8.2, 51.35], [1.23, -6.51, 50.49], [2.78, -3.31, 49.32], [-0.33, -9.72, 49.31], [4.14, -4.91, 49.31], [-1.68, -8.12, 49.31], [5.5, -6.51, 49.27], [2.79, -6.51, 49.27], [1.23, -3.3, 48.05], [4.14, -5.01, 47.28], [4.14, -8.01, 47.28], [5.6, -6.51, 47.15], [2.69, -6.51, 47.15], [1.23, -8.01, 47.02], [1.23, -5.01, 47.02], [-1.68, -9.72, 46.24], [5.69, -6.51, 44.99], [2.59, -6.51, 44.99], [1.23, -1.7, 44.98], [1.23, -4.91, 44.99], [2.59, -3.3, 44.98], [-0.14, -9.72, 44.98], [4.14, -6.51, 43.73], [1.23, -1.8, 42.95], [1.23, -4.81, 42.95], [2.69, -3.3, 42.82], [-0.23, -9.72, 42.82], [4.14, -4.8, 42.7], [-1.68, -8.22, 42.7], [1.23, -6.51, 41.92], [2.78, -3.3, 40.67], [-0.32, -9.72, 40.67], [4.14, -4.91, 40.66], [-1.68, -8.11, 40.66], [5.51, -6.51, 40.65], [2.78, -6.51, 40.65], [1.23, -3.3, 39.41], [4.14, -5.01, 38.63], [4.14, -8.01, 38.63], [5.6, -6.51, 38.5], [2.69, -6.51, 38.5], [1.23, -8.01, 38.37], [1.23, -5.01, 38.37], [-1.68, -9.72, 37.59], [5.69, -6.51, 36.35], [2.59, -6.51, 36.35], [1.23, -1.7, 36.34], [1.23, -4.91, 36.34], [2.59, -3.3, 36.33], [-0.14, -9.72, 36.33], [4.14, -6.51, 35.08], [1.22, -1.81, 34.31], [1.22, -4.79, 34.31], [2.67, -3.31, 34.21], [-0.22, -9.72, 34.19], [4.14, -4.8, 34.09], [-1.7, -8.24, 34.1], [1.28, -6.51, 33.35], [2.76, -3.33, 32.03], [-0.33, -9.71, 32.03], [4.15, -4.92, 32.07], [-1.73, -8.13, 32.08], [5.51, -6.51, 32.06], [2.75, -6.5, 32.01], [1.22, -3.33, 30.72], [4.08, -5.02, 30.04], [4.19, -7.73, 29.91], [5.71, -6.43, 29.9], [2.58, -6.39, 29.87], [1.3, -8.02, 29.68], [1.13, -5.03, 29.68], [-1.83, -9.77, 29.24]], "relaxed_positions_A": [[-1.96, -5.06, 6.8], [-0.0, -3.82, 6.98], [3.89, -6.99, 7.9], [-1.94, -4.18, 8.78], [-0.0, -2.99, 8.99], [-1.94, -5.95, 10.38], [0.0, -4.66, 10.66], [3.88, -8.12, 11.58], [-1.94, -5.21, 12.51], [0.0, -4.01, 12.89], [0.0, -0.59, 13.98], [0.0, -5.8, 14.36], [-1.94, -2.88, 15.28], [-1.94, -6.38, 16.21], [0.0, -5.18, 16.59], [0.0, -1.76, 17.68], [3.88, -6.97, 18.06], [-1.94, -4.06, 18.99], [0.0, -1.15, 19.91], [0.0, -6.36, 20.29], [0.0, -2.94, 21.38], [3.88, -8.15, 21.76], [-1.91, -5.2, 22.7], [-0.0, -2.24, 23.56], [3.89, -7.43, 23.91], [-0.01, -4.0, 25.1], [-1.89, -2.81, 25.39], [-1.75, -6.07, 26.73], [0.06, -3.26, 27.34], [3.91, -8.37, 27.55], [1.93, -5.06, 6.8], [-1.94, -10.23, 6.98], [-3.88, -6.99, 7.9], [1.94, -4.18, 8.78], [-1.94, -9.4, 8.99], [1.94, -5.95, 10.38], [3.88, -4.66, 10.66], [-3.88, -8.12, 11.58], [1.94, -5.21, 12.51], [-1.94, -10.42, 12.89], [-1.94, -7.0, 13.98], [3.88, -5.8, 14.36], [1.94, -2.88, 15.28], [1.94, -6.38, 16.21], [3.88, -5.18, 16.59], [-1.94, -8.17, 17.68], [-3.88, -6.97, 18.06], [1.94, -4.06, 18.99], [-1.94, -7.56, 19.91], [3.88, -6.36, 20.29], [-1.94, -9.35, 21.38], [-3.88, -8.15, 21.76], [1.94, -5.24, 22.67], [-1.93, -8.68, 23.61], [-3.91, -7.47, 23.87], [-1.96, -10.37, 25.32], [1.91, -2.79, 25.34], [1.97, -6.4, 26.57], [-2.21, -9.65, 27.4], [-4.02, -8.22, 27.49], [-0.02, -11.47, 6.8], [1.94, -10.23, 6.98], [0.01, -6.99, 7.9], [-0.0, -10.59, 8.78], [1.94, -9.4, 8.99], [-0.0, -12.37, 10.38], [-3.88, -4.66, 10.66], [0.0, -8.12, 11.58], [0.0, -11.62, 12.51], [1.94, -10.42, 12.89], [1.94, -7.0, 13.98], [-3.88, -5.8, 14.36], [0.0, -9.3, 15.28], [0.0, -12.8, 16.21], [-3.88, -5.18, 16.59], [1.94, -8.17, 17.68], [0.0, -6.97, 18.06], [0.0, -10.47, 18.99], [1.94, -7.56, 19.91], [-3.88, -6.36, 20.29], [1.94, -9.35, 21.38], [0.0, -8.15, 21.76], [-0.01, -11.68, 22.64], [1.93, -8.72, 23.62], [0.01, -7.53, 23.93], [2.0, -10.45, 25.23], [-0.02, -9.27, 25.44], [5.68, -6.31, 26.42], [2.02, -9.65, 27.25], [0.33, -8.36, 27.59], [-0.09, -6.52, 53.69], [-3.29, -6.52, 53.69], [1.22, -8.12, 53.49], [1.22, -11.33, 53.5], [2.52, -9.72, 53.62], [-0.08, -3.31, 53.62], [-1.69, -6.52, 52.47], [1.22, -8.22, 51.49], [1.22, -11.23, 51.49], [2.7, -9.72, 51.49], [-0.26, -3.31, 51.49], [-1.7, -4.83, 51.37], [4.14, -8.2, 51.36], [-4.6, -6.52, 50.5], [2.78, -9.72, 49.33], [-0.33, -3.31, 49.33], [-1.69, -4.91, 49.32], [4.14, -8.12, 49.32], [-0.33, -6.52, 49.28], [-3.05, -6.52, 49.28], [1.22, -9.72, 48.07], [-1.69, -5.01, 47.29], [-1.69, -8.02, 47.29], [-0.23, -6.52, 47.16], [-3.15, -6.52, 47.16], [1.22, -1.6, 47.03], [1.22, -11.43, 47.03], [-1.69, -3.31, 46.25], [-0.14, -6.52, 45.01], [-3.24, -6.52, 45.01], [1.22, -8.12, 45.0], [1.22, -11.33, 45.0], [2.59, -9.72, 44.99], [-0.14, -3.31, 44.99], [-1.69, -6.52, 43.74], [1.22, -8.22, 42.96], [1.22, -11.22, 42.97], [2.68, -9.72, 42.84], [-0.23, -3.31, 42.84], [-1.69, -4.81, 42.71], [4.14, -8.22, 42.71], [-4.6, -6.52, 41.93], [2.77, -9.72, 40.68], [-0.32, -3.31, 40.68], [-1.69, -4.91, 40.67], [4.14, -8.12, 40.68], [-0.32, -6.52, 40.67], [-3.06, -6.52, 40.67], [1.22, -9.72, 39.42], [-1.69, -5.01, 38.64], [-1.69, -8.02, 38.64], [-0.23, -6.52, 38.51], [-3.15, -6.52, 38.51], [1.22, -1.6, 38.38], [1.22, -11.43, 38.38], [-1.69, -3.31, 37.61], [-0.14, -6.52, 36.36], [-3.24, -6.52, 36.36], [1.22, -8.12, 36.35], [1.22, -11.33, 36.35], [2.59, -9.72, 36.34], [-0.14, -3.31, 36.34], [-1.69, -6.52, 35.1], [1.23, -8.23, 34.33], [1.23, -11.21, 34.32], [2.69, -9.71, 34.18], [-0.25, -3.28, 34.18], [-1.68, -4.79, 34.05], [4.13, -8.21, 34.01], [-4.6, -6.51, 33.31], [2.8, -9.72, 31.98], [-0.33, -3.29, 32.0], [-1.67, -4.9, 32.02], [4.13, -8.1, 31.96], [-0.33, -6.55, 32.17], [-3.04, -6.52, 32.07], [1.26, -9.81, 30.69], [-1.58, -5.24, 30.01], [-1.64, -8.04, 30.04], [-0.03, -6.67, 30.21], [-3.22, -6.41, 29.95], [1.34, -1.64, 29.69], [1.21, -11.49, 29.79], [-0.38, -4.8, 28.44], [-0.09, -0.1, 53.69], [2.53, -6.52, 53.69], [1.22, -1.7, 53.49], [1.22, -4.92, 53.5], [2.52, -3.31, 53.62], [-0.08, -9.72, 53.62], [4.14, -6.52, 52.47], [1.22, -1.81, 51.49], [1.22, -4.81, 51.49], [2.7, -3.31, 51.49], [-0.26, -9.72, 51.49], [4.13, -4.83, 51.37], [-1.69, -8.2, 51.36], [1.22, -6.52, 50.5], [2.78, -3.31, 49.33], [-0.33, -9.72, 49.33], [4.14, -4.91, 49.32], [-1.69, -8.12, 49.32], [5.49, -6.52, 49.28], [2.78, -6.52, 49.28], [1.22, -3.31, 48.07], [4.14, -5.01, 47.29], [4.14, -8.02, 47.29], [5.59, -6.52, 47.16], [2.68, -6.52, 47.16], [1.22, -8.02, 47.03], [1.22, -5.01, 47.03], [-1.69, -9.72, 46.25], [5.68, -6.52, 45.01], [2.59, -6.52, 45.01], [1.22, -1.71, 45.0], [1.22, -4.91, 45.0], [2.59, -3.31, 44.99], [-0.14, -9.72, 44.99], [4.14, -6.52, 43.74], [1.22, -1.81, 42.96], [1.22, -4.81, 42.97], [2.68, -3.31, 42.84], [-0.23, -9.72, 42.84], [4.14, -4.81, 42.71], [-1.69, -8.22, 42.71], [1.22, -6.52, 41.93], [2.77, -3.31, 40.68], [-0.32, -9.72, 40.68], [4.14, -4.91, 40.67], [-1.69, -8.12, 40.68], [5.5, -6.52, 40.67], [2.77, -6.52, 40.67], [1.22, -3.31, 39.42], [4.14, -5.01, 38.64], [4.14, -8.02, 38.64], [5.59, -6.52, 38.51], [2.68, -6.52, 38.51], [1.22, -8.02, 38.38], [1.22, -5.01, 38.38], [-1.69, -9.72, 37.61], [5.68, -6.52, 36.36], [2.59, -6.52, 36.36], [1.22, -1.71, 36.35], [1.22, -4.91, 36.35], [2.59, -3.31, 36.34], [-0.14, -9.72, 36.34], [4.14, -6.52, 35.1], [1.22, -1.81, 34.32], [1.22, -4.8, 34.33], [2.67, -3.32, 34.22], [-0.22, -9.72, 34.2], [4.13, -4.81, 34.1], [-1.7, -8.24, 34.11], [1.27, -6.52, 33.35], [2.76, -3.33, 32.05], [-0.33, -9.73, 32.05], [4.15, -4.93, 32.09], [-1.73, -8.14, 32.09], [5.5, -6.52, 32.07], [2.75, -6.5, 32.03], [1.22, -3.32, 30.74], [4.08, -5.03, 30.06], [4.19, -7.74, 29.93], [5.72, -6.44, 29.91], [2.58, -6.4, 29.87], [1.3, -8.03, 29.69], [1.14, -5.03, 29.71], [-1.82, -9.79, 29.24]], "largest_force_eV_per_A": 0.022}, "notes_on_the_results": {"warnings": ["The joined cell has rearranged, moving an atom of Zn in Zn₂SnO₄ by 2.1 Å, and another search could end elsewhere.", "Alone, the slab of Zn₂SnO₄ has rearranged, moving an atom of Zn by 2.3 Å. Its bare levels are that slab's, and the work is measured against it.", "The comparison with measurements had no search of the whole zone, and took every spin–orbit shift from r²SCAN, so it doesn't test how the edges of Bi₂O₂Se are found here."]}, "run_times": ["structure search with the learned potential PET-MAD and D3 (258 atoms): 910 s on 16 vCPUs (AMD EPYC).", "r²SCAN+rVV10 potentials and edges of a bulk crystal in our DFT code, 2 runs (5 to 14 atoms): 5 to 10 s each on 16 vCPUs (AMD EPYC).", "HSE06 band edges of a bulk crystal in our DFT code, 2 runs (5 to 14 atoms): 6 to 15 s each on 16 vCPUs (AMD EPYC).", "r²SCAN+rVV10 relaxation of a slab in our DFT code, 5 runs (90 to 258 atoms): 128 to 2,384 s each on 16 vCPUs (Intel Xeon).", "r²SCAN+rVV10 single point of a slab in our DFT code, 2 runs (258 atoms): 716 to 724 s each on 60 vCPUs (AMD EPYC, Intel Xeon).", "r²SCAN+rVV10 single point of a slab in our DFT code, 3 runs (90 to 168 atoms): 199 to 463 s each on 16 vCPUs (Intel Xeon).", "HSE06 band edges of Bi₂O₂Se, at listed points and over the zone, in our DFT code (5 atoms): 14 s on 16 vCPUs (AMD EPYC).", "HSE06 band edges of Bi₂O₂Se over the zone, without and with spin–orbit coupling, each started from r²SCAN, in our DFT code (5 atoms): 34 s on 16 vCPUs (Intel Xeon).", "HSE06 band edges of Zn₂SnO₄, at listed points and over the zone, in our DFT code (14 atoms): 13 s on 16 vCPUs (Intel Xeon)."]}